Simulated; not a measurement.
{"title": "I dissolved in Pd, between its sites and at its vacancies", "series": ["I in elemental metals, at vacancies", "I in elemental metals, between the sites", "Light impurities in Pd, at vacancies", "Light impurities in Pd, between the sites"], "method": "Plane-wave PAW DFT in VASP 6.6.1, in a neutral periodic cell of the ideal crystal, of fixed size, with no spin–orbit coupling. The supercells have no spin, though PBEsol tested the guest's main structures for a moment. The learned potentials PET-OMat-S 1.0 and PET-MAD-S 1.6 proposed structures and shaped the optimiser's steps, and give none of the values. r²SCAN relaxed them with quicker settings: a coarse 2×2×2 k-mesh, a smearing of 0.2 eV, a cutoff of 400 eV, and softer PAW datasets, some with fewer semicore shells. Those also gave the guest's force constants, by central differences with the host held still. Its final energies are single points at 500 eV, with the recommended or harder datasets, on a 5×5×5 mesh in the coarse mesh's density (Harris's energy), extrapolated from a smearing of 0.1 eV to none. For those each structure was given any symmetry that it had within 0.1 Å, and stretched to those datasets' lattice, which was relaxed at 800 eV. r²SCAN+rVV10, PBEsol and RPBE gave single points at those structures on the coarse mesh, stretched to each one's own lattice (for r²SCAN+rVV10 only to first order, by the pressure), and take r²SCAN's correction for the mesh and its force constants. Each relaxed its own gases and elements.", "search": "Each potential relaxed the guest from starts all over the crystal and within 2.8 Å of each vacancy, and shook the lowest forms. r²SCAN screened the unlike low ones by single points, and relaxed the likeliest. A lower form can be missed, and the guest meets no other defect or guest. Twenty random cases were searched again, harder and from another seed but with the same potentials. They gave no lower interstitial, and one trap that was 0.04 eV lower. ", "definitions": "A solution energy is that of putting one guest atom in the crystal, in the lowest form found, and is positive where that costs energy. It's static unless it has the zero-point energies, of the guest and the gas alone. At a vacancy the guest may take the empty site or lie beside it, and the removed atom joins the host. A binding energy is that gained when an interstitial guest meets a vacancy that is already there. A solubility is the guests per host atom in equilibrium with 1 bar of each named gas, for an ideal gas and guests that don't meet. Above about −2 it only says how far the guest's activity must fall for the solution to be dilute, and any compound that the guest forms with the host would cap it. Values at a temperature count the guest's own harmonic vibrations and its equivalent places, but not the host's vibrations, expansion, melting or changes of phase, which can be worth a decade or two. A relaxation volume is the defect's swelling of the crystal at a fixed shape: the rise in the cell's pressure times its volume, over the bulk modulus for an even scaling of the perfect crystal. A free crystal's can differ much where the crystal is anisotropic or its atoms shift under pressure, and a small one even in sign. The strain energy is roughly what the even swelling would release, and hasn't been taken off.", "known_errors": "We found no sound measurement for this sort of guest and host, so these values are unchecked. In tests, a still finer mesh moved solution and binding energies by up to 0.07 eV (6%) in eight cases, harder datasets at 600 eV by up to 0.04 eV (1%) in six, and a self-consistent density moved five solution energies by up to 0.03 eV (1%). Seventeen metals' vacancies were within 3% of a second program's. The fine mesh's own correction can be 0.6 eV (20 to 60%), so the other methods, which borrow it, aren't wholly independent. The cell's size wasn't tested. Relaxation volumes come from the coarse mesh, and were up to 12% off for five interstitials, and probably about 20% for copper's vacancy, though one doubtful test gave 50%.", "doubts": ["With spin, r²SCAN makes this crystal ferromagnetic, though PBEsol doesn't. These runs leave that out.", "Some of these results are doubtful; see the notes after them."], "host": {"name": "Pd", "structure": "face-centred cubic", "space_group": "Fm-3m (225)", "r²SCAN lattice constants, Å": [3.915, 3.915, 3.915], "r²SCAN bulk modulus, under a uniform stretch with no relaxation, GPa": 184, "supercell": "108 sites, about 12 Å or more from their images"}, "forms": {"as an interstitial": {"solution energy, eV": {"from I₂ gas": {"static": {"r²SCAN": 4.17, "r²SCAN+rVV10": 4.13, "PBEsol": 4.48, "RPBE": 4.13}, "with zero-point energies": {"r²SCAN": 4.19, "r²SCAN+rVV10": 4.15, "PBEsol": 4.5, "RPBE": 4.16}}, "from HI, leaving H₂": {"static": {"r²SCAN": 4.24, "r²SCAN+rVV10": 4.19, "PBEsol": 4.56, "RPBE": 4.17}, "with zero-point energies": {"r²SCAN": 4.27, "r²SCAN+rVV10": 4.22, "PBEsol": 4.59, "RPBE": 4.2}}}, "agreement": "r²SCAN, r²SCAN+rVV10, PBEsol and RPBE put the static solution energy from I₂ gas from 4.13 to 4.48 eV, a spread of 8% of r²SCAN's value.", "log₁₀ of the solubility in this form": {"under I₂": {"100 °C": {"r²SCAN": -61.1, "r²SCAN+rVV10": -60.5, "PBEsol": -65.2, "RPBE": -60.6}, "400 °C": {"r²SCAN": -35.7, "r²SCAN+rVV10": -35.4, "PBEsol": -38.0, "RPBE": -35.5}, "800 °C": {"r²SCAN": -23.9, "r²SCAN+rVV10": -23.7, "PBEsol": -25.3, "RPBE": -23.7}}, "under HI and H₂": {"100 °C": {"r²SCAN": -62.8, "r²SCAN+rVV10": -62.1, "PBEsol": -67.0, "RPBE": -61.8}, "400 °C": {"r²SCAN": -36.9, "r²SCAN+rVV10": -36.5, "PBEsol": -39.2, "RPBE": -36.4}, "800 °C": {"r²SCAN": -24.8, "r²SCAN+rVV10": -24.5, "PBEsol": -26.2, "RPBE": -24.4}}}, "r²SCAN's lowest form": {"form": "The guest lies 1.02 Å from the nearest site, which is one of Pd. Site with no atom of its own within 0.7 Å: Pd (1.0 Å from the guest). An atom of Pd (2.3 Å from the guest) lies off the sites, or shares one.", "guest's nearest atoms' distances, Å": {"Pd": [2.33, 2.44, 2.44, 2.44, 2.44, 2.96, 2.96, 2.96, 2.96, 2.97]}, "guest's Bader charge, e": 0.54, "guest's Bader volume, Å³": 16.5, "quanta of the guest's vibrations, meV": [21, 21, 28], "relaxation volume, Å³": 37.4, "strain energy of the fixed cell, eV": 0.5, "atoms around the guest (x y z from it, Å)": "Pd 2.33 0.00 0.00; Pd -1.08 0.00 -2.19; Pd -1.08 0.00 2.19; Pd -1.08 -2.19 0.00; Pd -1.08 2.19 0.00; Pd 1.07 -1.95 -1.95; Pd 1.07 1.95 -1.95; Pd 1.07 -1.95 1.95; Pd 1.07 1.95 1.95; Pd -2.97 0.00 0.00"}, "other low forms": [{"static energy over that form, eV": {"r²SCAN": 0.09, "r²SCAN+rVV10": 0.09, "PBEsol": 0.06, "RPBE": 0.08}, "in r²SCAN": {"form": "The guest lies 1.79 Å from the nearest site, which is one of Pd.", "guest's nearest atoms' distances, Å": {"Pd": [2.37, 2.37, 2.37, 2.45, 2.45, 2.45, 3.07]}, "guest's Bader charge, e": 0.67, "guest's Bader volume, Å³": 15.8, "quanta of the guest's vibrations, meV": [24, 26, 26], "relaxation volume, Å³": 37.5, "strain energy of the fixed cell, eV": 0.5, "atoms around the guest (x y z from it, Å)": "Pd 0.25 0.25 -2.34; Pd -2.34 0.25 0.25; Pd 0.25 -2.34 0.25; Pd 0.22 0.22 2.43; Pd 2.43 0.22 0.22; Pd 0.22 2.43 0.22; Pd -1.77 -1.77 -1.77; Pd -1.79 2.15 -1.79; Pd 2.15 -1.79 -1.79; Pd -1.79 -1.79 2.15"}}]}, "at a vacancy": {"lone vacancy's formation energy, eV": {"r²SCAN": 1.2, "r²SCAN+rVV10": 1.35, "PBEsol": 1.44, "RPBE": 1.02}, "solution energy, with the making of the vacancy, eV": {"from I₂ gas": {"static": {"r²SCAN": 0.56, "r²SCAN+rVV10": 0.31, "PBEsol": 0.17, "RPBE": 0.82}, "with zero-point energies": {"r²SCAN": 0.57, "r²SCAN+rVV10": 0.32, "PBEsol": 0.18, "RPBE": 0.83}}, "from HI, leaving H₂": {"static": {"r²SCAN": 0.64, "r²SCAN+rVV10": 0.37, "PBEsol": 0.26, "RPBE": 0.86}, "with zero-point energies": {"r²SCAN": 0.64, "r²SCAN+rVV10": 0.38, "PBEsol": 0.27, "RPBE": 0.87}}}, "binding energy, eV": {"static": {"r²SCAN": 4.81, "r²SCAN+rVV10": 5.17, "PBEsol": 5.74, "RPBE": 4.33}, "with zero-point energies": {"r²SCAN": 4.83, "r²SCAN+rVV10": 5.19, "PBEsol": 5.76, "RPBE": 4.35}}, "agreement": "r²SCAN, r²SCAN+rVV10, PBEsol and RPBE put the static binding energy from 4.33 to 5.74 eV, a spread of 29% of r²SCAN's value.", "log₁₀ of the vacancies per host atom that would trap half of the guests": {"100 °C": {"r²SCAN": -65.2, "r²SCAN+rVV10": -70.0, "PBEsol": -77.7, "RPBE": -58.7}, "400 °C": {"r²SCAN": -36.1, "r²SCAN+rVV10": -38.9, "PBEsol": -43.1, "RPBE": -32.6}, "800 °C": {"r²SCAN": -22.7, "r²SCAN+rVV10": -24.4, "PBEsol": -27.0, "RPBE": -20.4}}, "log₁₀ of the solubility in this form, with vacancies in equilibrium": {"under I₂": {"100 °C": {"r²SCAN": -12.1, "r²SCAN+rVV10": -8.7, "PBEsol": -6.9, "RPBE": -15.7}, "400 °C": {"r²SCAN": -8.6, "r²SCAN+rVV10": -6.7, "PBEsol": -5.7, "RPBE": -10.6}, "800 °C": {"r²SCAN": -6.9, "r²SCAN+rVV10": -5.7, "PBEsol": -5.1, "RPBE": -8.1}}, "under HI and H₂": {"100 °C": {"r²SCAN": -13.8, "r²SCAN+rVV10": -10.3, "PBEsol": -8.7, "RPBE": -16.9}, "400 °C": {"r²SCAN": -9.7, "r²SCAN+rVV10": -7.8, "PBEsol": -6.9, "RPBE": -11.4}, "800 °C": {"r²SCAN": -7.7, "r²SCAN+rVV10": -6.5, "PBEsol": -6.0, "RPBE": -8.8}}}, "in r²SCAN": {"form": "The guest is on a site of Pd, 0.0 Å from its centre.", "guest's nearest atoms' distances, Å": {"Pd": [2.82, 2.82, 2.82, 2.82, 2.82, 2.82, 2.82, 2.82, 2.82, 2.82, 2.82, 2.82]}, "guest's Bader charge, e": 0.28, "guest's Bader volume, Å³": 18.7, "quanta of the guest's vibrations, meV": [11, 11, 11], "relaxation volume, Å³": 7.4, "strain energy of the fixed cell, eV": 0.02, "atoms around the guest (x y z from it, Å)": "Pd -1.99 -1.99 0.00; Pd -1.99 1.99 0.00; Pd 1.99 -1.99 0.00; Pd 1.99 1.99 0.00; Pd 0.00 -1.99 -1.99; Pd 0.00 1.99 -1.99; Pd -1.99 0.00 -1.99; Pd 1.99 0.00 -1.99; Pd 0.00 -1.99 1.99; Pd 0.00 1.99 1.99; Pd -1.99 0.00 1.99; Pd 1.99 0.00 1.99"}}}, "notes_on_the_results": {"doubts": ["The fixed cell holds 0.50 eV of strain with the lowest interstitial, and in a larger one its energy would probably be lower by half of that or more."]}, "run_times": ["a perfect crystal, relaxed in r²SCAN in VASP, 3 runs (1 atoms): 55 to 82 s each on 32 vCPUs (AMD EPYC).", "a perfect crystal, relaxed in PBEsol in VASP, 2 runs (1 atoms): 44 to 87 s each on 32 vCPUs (AMD EPYC).", "a perfect crystal, relaxed in RPBE in VASP, 2 runs (1 atoms): 51 to 67 s each on 32 vCPUs (AMD EPYC).", "a perfect crystal, relaxed in r²SCAN+rVV10 in VASP, 2 runs (1 atoms): 38 to 64 s each on 32 vCPUs (AMD EPYC).", "a reference gas, relaxed in r²SCAN in VASP, with its vibrations, 3 runs (2 atoms): 191 to 381 s each on 16 vCPUs (AMD EPYC, Intel Xeon).", "a reference gas, relaxed in PBEsol in VASP, with its vibrations, 3 runs (2 atoms): 65 to 195 s each on 16 vCPUs (AMD EPYC).", "a reference gas, relaxed in RPBE in VASP, with its vibrations, 3 runs (2 atoms): 65 to 102 s each on 16 vCPUs (AMD EPYC).", "a reference gas, relaxed in r²SCAN+rVV10 in VASP, with its vibrations, 3 runs (2 atoms): 435 to 550 s each on 16 vCPUs (AMD EPYC, Intel Xeon).", "single points in r²SCAN and r²SCAN+rVV10 in VASP, with Bader charges by critic2, and r²SCAN's levels on the fine mesh, 7 runs (107 to 109 atoms): 2,282 to 7,175 s each on 32 vCPUs (AMD EPYC, Intel Xeon).", "a PBEsol single point in VASP, on the coarse mesh, 7 runs (107 to 109 atoms): 579 to 1,519 s each on 16 vCPUs (AMD EPYC, Intel Xeon).", "a RPBE single point in VASP, on the coarse mesh, 7 runs (107 to 109 atoms): 672 to 1,452 s each on 16 vCPUs (AMD EPYC, Intel Xeon).", "a search for forms and paths with the learned potential PET-OMat-S 1.0, which only proposes structures (109 atoms): 457 s on 8 vCPUs (AMD EPYC).", "a search for forms and paths with the learned potential PET-MAD-S 1.6, which only proposes structures (109 atoms): 492 s on 8 vCPUs (AMD EPYC).", "the choice of the next runs, with any further paths from the learned potential PET-OMat-S 1.0, 6 runs: 3 to 138 s each on 4 vCPUs (AMD EPYC).", "a r²SCAN single point in VASP, to screen a proposed structure, 15 runs (109 atoms): 876 to 2,166 s each on 16 vCPUs (AMD EPYC, Intel Xeon).", "a r²SCAN relaxation in VASP, with the guest's force constants, 4 runs (108 to 109 atoms): 2,391 to 5,172 s each on 32 vCPUs (AMD EPYC, Intel Xeon).", "a r²SCAN search for a saddle in VASP, with the guest's force constants and a descent to its ends, 2 runs (109 atoms): 6,906 to 18,133 s each on 32 vCPUs (AMD EPYC, Intel Xeon).", "PBEsol single points in VASP, with and without spin, 3 runs (108 to 109 atoms): 2,233 to 3,203 s each on 16 vCPUs (AMD EPYC, Intel Xeon).", "a search for single sites' forms with the learned potential PET-MAD-S 1.6, which only proposes structures (107 atoms): 170 s on 4 vCPUs (AMD EPYC).", "a search for single sites' forms with the learned potential PET-OMat-S 1.0, which only proposes structures (107 atoms): 77 s on 4 vCPUs (AMD EPYC).", "a r²SCAN relaxation in VASP (107 atoms): 1,907 s on 32 vCPUs (AMD EPYC).", "a search for the guest's forms at a vacancy with the learned potential PET-OMat-S 1.0, which only proposes structures (108 atoms): 114 s on 8 vCPUs (Intel Xeon).", "a search for the guest's forms at a vacancy with the learned potential PET-MAD-S 1.6, which only proposes structures (108 atoms): 206 s on 8 vCPUs (Intel Xeon)."]}